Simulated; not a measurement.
{"film": "amorphous In–Ga–Zn oxide (In:Ga:Zn = 1:1:4)", "defect": "an oxygen vacancy", "series": "Oxygen vacancies in amorphous In–Ga–Zn oxide (In:Ga:Zn = 1:1:4), from site to site", "method": "Plane-wave PAW DFT in our DFT code, at the one k-point (¼, ¼, ¼) and at the film's own fixed lattice. r²SCAN found the structures, with the middle of a smooth cutoff at 330 eV in the searches and then at 540 eV. HSE06, DD-PBE0 and HISS are single points at those structures, at 510 eV. DD-PBE0 has 1/ε∞ = 0.272 of exact exchange, by the film's calculated ε∞, and HISS is a double range-separated hybrid. An even number of electrons was relaxed without spin, and then tested for a lower magnetic state in r²SCAN, but in the hybrids only at saddles with a narrow gap. \"HSE06, relaxed\" is no single point, but has each structure converged again in HSE06. At each charge DFT relaxed starting structures about the site, and for a full shell that stayed there a learned potential proposed more. The lowest form at the site was taken, which needn't be the lowest in the cell. Where hops were searched, it then settled, step by step, into any lower minimum that it reaches with its electrons kept, either over less than 0.2 eV or, if that minimum is no hop away, by a way no higher than its lowest hop. Values are for the settled form unless they say otherwise. A vacancy lies at that O site of the perfect film which is left over when all O are matched to those by the least movement, so it can move while trapped electrons stay on some of the same metals. An ionised one often settles at another site, and its main level then includes that move. Annealing, which wasn't done, would let an ionised one find lower sites and the glass close up further about it, and so raise its levels. A hop moves an O or H by over 1.5 Å to another site, or changes what an H is bonded to. It keeps any trapped electrons at every minimum and saddle on its way, and in r²SCAN has a barrier back of at least 0.15 eV. Its barrier is r²SCAN's highest saddle over the start, with no zero-point energy or correction for images. Where it has several, those within 0.1 eV of that one were tested too, and some lower ones, as where its prefactor is large. Its rate adds the waiting time over any of them that lengthens the wait by a quarter or more in some method. An untested one may still be the slowest. A rate is along that one way, and counts no time in any minimum but the start. A hop's end may fall further. A single hop may be undone, so these aren't the activation energies of diffusion. Climbing-image nudged elastic bands (NEBs) ran towards the likeliest neighbouring minima. A saddle was sought at each hump, and any that converged was relaxed down both sides, until saddles, or NEBs with no hump, joined the two ends, or a few rounds had run. The lowest hops found are given, with each sort of end in turn. Rates are from harmonic transition-state theory with quantum modes and no thermal expansion, times Skodje and Truhlar's tunnelling factor for a parabolic barrier. A prefactor is one saddle's rate divided by exp(−barrier/kT), so it includes the zero-point energy, which the barrier leaves out. Every method's rate has r²SCAN's prefactor, in which any other mode within 15 cm⁻¹ of zero counts as 15. The modes are the whole cell's, at the lower cutoff. Structures and charges are r²SCAN's. In, Ga and Zn count as bonded to O within 2.65, 2.35 and 2.5 Å, and to H within 2.45, 2.2 and 2.25. A bond to O is broken or made if it passes that by 0.15 Å on both sides. Coordinates are in Å from the O, the vacant site, the H or the middle of two H.", "film's_making": "The film is modelled by 6 cubic, periodic and stoichiometric cells of 156 atoms, with no surface and no hydrogen of their own. A learned potential cooled each from a melt, at 10 K/ps from 1,900 to 700 K, at no pressure. 2 more of this film's cells were dropped for beginning to crystallise. r²SCAN relaxed the cells to zero pressure, though a cube keeps a shear stress of about 1 GPa, and aged them: it put a vacancy (neutral, and +2) or a proton at each O, or a hydride beside each metal atom, relaxed, undid that and relaxed again, and kept any form that was over 0.04 eV lower with no O–O or metal–metal bond. A wider search can still find lower ones. A sputtered or ALD film isn't made so, and its structure may differ.", "known_errors": "At 34 sites r²SCAN's search was repeated with twice the effort and another seed. Of their 50 lowest barriers, 37 stayed within 0.05 eV. The rest moved by a median of 24%, and three several-fold, mostly as the defect began in another form. At the full cutoff and with opposite finite differences, 12 hops' r²SCAN prefactors moved by 0.08 of a decade (root mean square; 20%), but the harmonic approximation itself wasn't tested. Converged again in cells eight times as large, in r²SCAN at the lower cutoff, 61 barriers moved by 0.10 eV (root mean square; 12% of their mean), and most where the defect rearranges the film widely. Nine more had saddles whose filled level lay over r²SCAN's conduction edge or within 0.3 eV of it, and at least four of those ionised. Even with their electrons kept at the defect, the nine fell by 25% on average (17% in HSE06 at those structures), and two by over 75%. At the same structures, 31 r²SCAN barriers differed in VASP by 0.05 eV (root mean square; 6%). Against the RPA at the same structures, 36 barriers of defects with H were on average 12% lower in r²SCAN, and 7 to 8% in HSE06 and DD-PBE0, while HISS's scattered by 12%. For 24 of bare vacancies, the root mean square difference was 5% in HSE06 and DD-PBE0, 10% in r²SCAN and 14% in HISS. ", "lab_check": "We found no measured barrier or rate that is known to be this defect's, so these values are unchecked. Models of films' anneals and transistors' drift that were built on like calculations have missed their tests against measurements.", "cell": {"atoms": "In12 Ga12 Zn48 O84", "side_Å": 12.51, "film's_density_g/cm³": 5.7}, "site": "cell 6, site 102 (Zn4), an O that was chosen at random, apart from its cell's others", "charges": [{"charge": "+2", "start": {"vacant_O_site_in_the_perfect_film": {"its_metals_(and_how_many_O_each_has)": "Zn at 1.92 Å (4 O), Zn at 1.95 Å (4 O), Zn at 1.97 Å (4 O), Zn at 1.99 Å (4 O)", "Bader_charge_e": -1.28, "electron's_potential_energy_over_the_mean_at_O_eV": -0.43}}, "search": "14 relaxations at neighbouring places, 52 NEBs and 53 saddles", "hops": [{"hop": "the vacancy moves", "saddles_on_the_way": 1, "film's_change": {"furthest_move": "O by 2.08 Å", "move_over_0.5_Å": "7 O, 6 Zn and 1 In", "bonds_broken": "2 In–O and 8 Zn–O", "bonds_made": "2 In–O and 7 Zn–O"}, "saddle": {"its_unstable_mode_moves_most": "O", "moving_O's_metals": "Zn at 1.88 Å (3 O), Zn at 1.99 Å (4 O), Zn at 2.02 Å (4 O), Zn at 2.50 Å (5 O)", "atoms_within_3.5_Å_of_the_moving_O_xyz": "O 0.00 0.00 0.00; Zn 0.23 1.47 -1.15; Zn -0.39 0.63 1.85; Zn -0.38 -1.91 0.54; Zn -2.31 0.04 -0.96; O -0.81 -1.20 2.29; O -1.68 2.05 -0.88; Zn 1.63 -1.94 -1.51; O 1.28 -2.82 0.11; Zn 3.13 0.03 0.67; O 1.32 1.51 -2.65; O -2.22 1.54 2.05", "imaginary_wavenumber_cm⁻¹": 111}, "end": {"metals_about_the_emptied_site": "Zn4"}, "end_over_the_start_eV": {"r²SCAN": -1.37, "HSE06": -1.45, "DD-PBE0": -1.48, "HISS": -1.58, "HSE06, relaxed": -1.46}, "barrier_eV": {"r²SCAN": 0.3, "HSE06": 0.31, "DD-PBE0": 0.32, "HISS": 0.36, "HSE06, relaxed": 0.31}, "barrier's_range_across_methods": {"eV": 0.05, "percent_of_their_mean": 16}, "zero-point_change_eV": -0.03, "rates": {"100 °C": {"prefactor_THz": 76.0, "log10_of_the_rate_per_second": {"r²SCAN": 9.8, "HSE06": 9.6, "DD-PBE0": 9.6, "HISS": 9.1, "HSE06, relaxed": 9.7}, "range_in_decades": 0.7}, "250 °C": {"prefactor_THz": 73.0, "log10_of_the_rate_per_second": {"r²SCAN": 10.9, "HSE06": 10.8, "DD-PBE0": 10.8, "HISS": 10.4, "HSE06, relaxed": 10.9}, "range_in_decades": 0.5}, "400 °C": {"prefactor_THz": 71.0, "log10_of_the_rate_per_second": {"r²SCAN": 11.6, "HSE06": 11.5, "DD-PBE0": 11.5, "HISS": 11.2, "HSE06, relaxed": 11.5}, "range_in_decades": 0.4}}}, {"hop": "the vacancy moves", "saddles_on_the_way": 1, "film's_change": {"furthest_move": "O by 2.32 Å", "move_over_0.5_Å": "10 O, 5 Zn and 1 In", "bonds_broken": "3 In–O, 1 Ga–O and 6 Zn–O", "bonds_made": "2 In–O and 6 Zn–O"}, "saddle": {"its_unstable_mode_moves_most": "O", "moving_O's_metals": "Zn at 1.85 Å (4 O), Zn at 1.85 Å (4 O)", "atoms_within_3.5_Å_of_the_moving_O_xyz": "O 0.00 0.00 0.00; Zn -1.20 -1.20 -0.74; Zn 0.25 1.45 -1.13; Zn -2.09 0.72 1.26; O 1.80 0.09 2.05; O -2.89 -0.13 -0.24; Ga 0.24 -0.48 2.94; O 1.58 2.54 -0.19; Ga 2.11 1.75 1.34; O -1.56 2.36 -1.17; Zn 2.30 -1.49 -1.50; Zn 2.00 -1.98 1.63; O -1.54 -2.95 -0.05; O 0.28 -2.24 2.49; O -1.58 -0.07 3.02", "imaginary_wavenumber_cm⁻¹": 168}, "end": {"metals_about_the_emptied_site": "Ga2Zn2"}, "end_over_the_start_eV": {"r²SCAN": -1.76, "HSE06": -1.84, "DD-PBE0": -1.86, "HISS": -2.0, "HSE06, relaxed": -1.85}, "barrier_eV": {"r²SCAN": 0.53, "HSE06": 0.52, "DD-PBE0": 0.53, "HISS": 0.55, "HSE06, relaxed": 0.52}, "barrier's_range_across_methods": {"eV": 0.03, "percent_of_their_mean": 6}, "zero-point_change_eV": -0.02, "rates": {"100 °C": {"prefactor_THz": 120.0, "log10_of_the_rate_per_second": {"r²SCAN": 7.0, "HSE06": 7.0, "DD-PBE0": 7.0, "HISS": 6.7, "HSE06, relaxed": 7.1}, "range_in_decades": 0.4}, "250 °C": {"prefactor_THz": 120.0, "log10_of_the_rate_per_second": {"r²SCAN": 9.0, "HSE06": 9.0, "DD-PBE0": 9.0, "HISS": 8.8, "HSE06, relaxed": 9.1}, "range_in_decades": 0.3}, "400 °C": {"prefactor_THz": 130.0, "log10_of_the_rate_per_second": {"r²SCAN": 10.2, "HSE06": 10.2, "DD-PBE0": 10.2, "HISS": 10.0, "HSE06, relaxed": 10.2}, "range_in_decades": 0.2}}}, {"hop": "the vacancy moves", "saddles_on_the_way": 7, "at_the_highest": "a rearrangement on the way", "film's_change": {"furthest_move": "O by 3.52 Å", "move_over_0.5_Å": "16 O, 8 Zn and 1 In", "bonds_broken": "3 In–O and 11 Zn–O", "bonds_made": "3 In–O, 1 Ga–O and 12 Zn–O"}, "saddle": {"its_unstable_mode_moves_most": "O", "moving_O's_metals": "Zn at 1.81 Å (3 O), Zn at 1.93 Å (4 O), Zn at 1.98 Å (5 O)", "imaginary_wavenumber_cm⁻¹": 31}, "end": {"metals_about_the_emptied_site": "Zn4"}, "end_over_the_start_eV": {"r²SCAN": -0.99, "HSE06": -0.95, "DD-PBE0": -0.94, "HISS": -0.86, "HSE06, relaxed": -0.96}, "barrier_eV": {"r²SCAN": 0.54, "HSE06": 0.72, "DD-PBE0": 0.75, "HISS": 0.92, "HSE06, relaxed": 0.72}, "barrier's_range_across_methods": {"eV": 0.39, "percent_of_their_mean": 53}, "zero-point_change_eV": -0.09, "other_saddles_that_slow_it": [{"over_r²SCAN's_highest_eV": {"r²SCAN": -0.12, "HSE06": -0.32, "DD-PBE0": -0.37, "HISS": -0.61}, "imaginary_wavenumber_cm⁻¹": 65, "zero-point_change_eV": 0.01, "prefactor_THz": {"100 °C": 20.0, "250 °C": 23.0, "400 °C": 24.0}}, {"over_r²SCAN's_highest_eV": {"r²SCAN": -0.13, "HSE06": -0.31, "DD-PBE0": -0.36, "HISS": -0.58}, "imaginary_wavenumber_cm⁻¹": 46, "zero-point_change_eV": 0.01, "prefactor_THz": {"100 °C": 15.0, "250 °C": 17.0, "400 °C": 18.0}}, {"over_r²SCAN's_highest_eV": {"r²SCAN": -0.14, "HSE06": -0.29, "DD-PBE0": -0.33, "HISS": -0.53}, "imaginary_wavenumber_cm⁻¹": 77, "zero-point_change_eV": -0.03, "prefactor_THz": {"100 °C": 75.0, "250 °C": 77.0, "400 °C": 78.0}}, {"over_r²SCAN's_highest_eV": {"r²SCAN": -0.17, "HSE06": -0.32, "DD-PBE0": -0.35, "HISS": -0.57}, "imaginary_wavenumber_cm⁻¹": 71, "zero-point_change_eV": 0.0, "prefactor_THz": {"100 °C": 13.0, "250 °C": 14.0, "400 °C": 15.0}}, {"over_r²SCAN's_highest_eV": {"r²SCAN": -0.2, "HSE06": -0.38, "DD-PBE0": -0.41, "HISS": -0.61}, "imaginary_wavenumber_cm⁻¹": 64, "zero-point_change_eV": 0.0, "prefactor_THz": {"100 °C": 9.1, "250 °C": 10.0, "400 °C": 11.0}}, {"over_r²SCAN's_highest_eV": {"r²SCAN": -0.31, "HSE06": -0.48, "DD-PBE0": -0.51, "HISS": -0.7}, "imaginary_wavenumber_cm⁻¹": 60, "zero-point_change_eV": -0.01, "prefactor_THz": {"100 °C": 9.9, "250 °C": 10.0, "400 °C": 10.0}}], "rates": {"100 °C": {"prefactor_THz": 1000.0, "log10_of_the_rate_per_second": {"r²SCAN": 7.1, "HSE06": 5.3, "DD-PBE0": 4.9, "HISS": 2.5, "HSE06, relaxed": 5.3}, "range_in_decades": 4.6}, "250 °C": {"prefactor_THz": 760.0, "log10_of_the_rate_per_second": {"r²SCAN": 8.8, "HSE06": 7.9, "DD-PBE0": 7.7, "HISS": 6.0, "HSE06, relaxed": 7.9}, "range_in_decades": 2.8}, "400 °C": {"prefactor_THz": 680.0, "log10_of_the_rate_per_second": {"r²SCAN": 9.6, "HSE06": 9.2, "DD-PBE0": 9.1, "HISS": 7.9, "HSE06, relaxed": 9.2}, "range_in_decades": 1.7}}, "notes": ["Its rates count the other saddles given too, while the barrier and the prefactor beside them are those of r²SCAN's highest alone. A height over it is from single points at both saddles, as the search left them, with spin tested only at a narrow gap. Relaxed HSE06 takes HSE06's."]}]}, {"charge": "0", "start": {"vacant_O_site_in_the_perfect_film": {"its_metals_(and_how_many_O_each_has)": "Zn at 1.92 Å (4 O), Zn at 1.95 Å (4 O), Zn at 1.97 Å (4 O), Zn at 1.99 Å (4 O)", "Bader_charge_e": -1.28, "electron's_potential_energy_over_the_mean_at_O_eV": -0.43}}, "search": "15 relaxations at neighbouring places, 16 NEBs and 11 saddles", "ionising": "It can give electrons to the conduction band. In r²SCAN the lowest such way found has its top 1.32 eV over the start. That is only an upper bound, and has no rate, since the band lies well over its true edge at this k-point. That way is lower than any hop that was found at this charge, so in r²SCAN it would probably ionise first.", "hops": [{"hop": "the vacancy moves", "saddles_on_the_way": 1, "film's_change": {"furthest_move": "O by 3.08 Å", "move_over_0.5_Å": "1 O and 2 Zn", "bonds_broken": "1 In–O and 2 Zn–O", "bonds_made": "4 Zn–O"}, "saddle": {"its_unstable_mode_moves_most": "O", "moving_O's_metals": "Zn at 1.88 Å (3 O), Zn at 1.93 Å (4 O), Zn at 2.06 Å (4 O), Zn at 2.34 Å (4 O)", "atoms_within_3.5_Å_of_the_moving_O_xyz": "O 0.00 0.00 0.00; Zn -0.56 1.31 1.24; Zn -1.05 -1.43 -0.76; Zn 1.93 0.60 -0.40; Zn -0.39 1.45 -1.80; O -1.09 -0.27 -2.44; Zn 1.71 -2.14 0.49; O 0.65 -2.46 -1.16; O 2.64 -0.54 1.09; O 0.08 0.48 2.97; Zn 0.69 -1.25 -2.70; O 2.52 -0.31 -2.07; Zn 0.43 3.32 -0.13; O -2.42 2.01 1.29; O 0.47 -2.75 2.00; Zn 2.13 0.26 2.75", "imaginary_wavenumber_cm⁻¹": 79}, "end": {"trapped_electrons": {"of_the_highest_filled_level": "Zn with 3 O has 12% (and gains 0.36 e), Zn with 3 O has 12% (and gains 0.35 e), In with 4 O has 11% (and gains 0.46 e)", "closest_of_those_metals": "Zn–Zn at 2.61 Å, against 3.26 in the perfect film"}, "metals_about_the_emptied_site": "InZn3"}, "end_over_the_start_eV": {"r²SCAN": -0.67, "HSE06": -0.7, "DD-PBE0": -0.7, "HISS": -0.69, "HSE06, relaxed": -0.69}, "barrier_eV": {"r²SCAN": 2.15, "HSE06": 2.38, "DD-PBE0": 2.46, "HISS": 2.82}, "barrier's_range_across_methods": {"eV": 0.67, "percent_of_their_mean": 28}, "zero-point_change_eV": -0.1, "rates": {"100 °C": {"prefactor_THz": 340.0, "log10_of_the_rate_per_second": {"HSE06": -17.6, "DD-PBE0": -18.6, "HISS": -23.6}, "range_in_decades": 6.0}, "250 °C": {"prefactor_THz": 230.0, "log10_of_the_rate_per_second": {"HSE06": -8.5, "DD-PBE0": -9.3, "HISS": -12.8}, "range_in_decades": 4.3}, "400 °C": {"prefactor_THz": 200.0, "log10_of_the_rate_per_second": {"HSE06": -3.5, "DD-PBE0": -4.1, "HISS": -6.8}, "range_in_decades": 3.3}}, "notes": ["At the saddle, in r²SCAN, the highest filled level lies over the conduction edge or within 0.3 eV of it, so in a larger cell the band may take its electrons.", "At the saddle, a run in relaxed HSE06 failed."]}]}], "note_on_the_runs": "A run of rough relaxations has up to four, with the time of all and the steps of the longest.", "run_times": ["rough r²SCAN relaxations of a search, in our DFT code, 4 runs (155 atoms): 144 to 503 s each on 8 vCPUs (AMD EPYC).", "rough r²SCAN bands, with their saddles and descents, in our DFT code, 64 runs (155 atoms): 143 to 1,938 s each on 4 vCPUs (AMD EPYC, Intel Xeon).", "rough r²SCAN bands, with their saddles and descents, in our DFT code, 4 runs (155 atoms): 519 to 3,426 s each on 8 vCPUs (AMD EPYC 9755, Intel Xeon).", "r²SCAN saddle search and single point, in our DFT code, 5 runs (155 atoms): 221 to 691 s each on 8 vCPUs (AMD EPYC, Intel Xeon).", "single points in HSE06, DD-PBE0, HISS, with the search for lower states, in our DFT code, 7 runs (155 atoms): 40 to 104 s each on one H100.", "HSE06 saddle search and single point, in our DFT code, 3 runs (155 atoms): 33 to 51 s each on one H100.", "r²SCAN relaxation and single point, in our DFT code, 4 runs (155 atoms): 211 to 595 s each on 8 vCPUs (AMD EPYC, Intel Xeon).", "HSE06 relaxation and single point, in our DFT code, 3 runs (155 atoms): 22 to 35 s each on one H100.", "the whole cell's rough r²SCAN force constants, by finite differences, in our DFT code, 12 runs (155 atoms): 152 to 222 s each on one H100.", "single points in HSE06, DD-PBE0, HISS, with the search for lower states, in our DFT code (155 atoms): 36 s on one H200.", "HSE06 relaxation and single point, in our DFT code (155 atoms): 21 s on one H200.", "rough r²SCAN relaxations of a search, in our DFT code, 4 runs (155 atoms): 411 to 595 s each on 4 vCPUs (AMD EPYC, Intel Xeon).", "single points in r²SCAN, HSE06, DD-PBE0, HISS, with the search for lower states, in our DFT code, 7 runs (155 atoms): 40 to 59 s each on one H100."]}